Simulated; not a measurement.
{"material": "R-3m NaHoS₂(0001) on P4₂/mnm MgF₂(110)", "family": "junctions of semiconductors and insulators", "design": {"substrate": "MgF2", "film": "NaHoS2", "fit": 1}, "method": "One abrupt interface between two stoichiometric slabs in vacuum, at 0 K, with the film strained to the substrate. Indices are on the axes of each space group's standard setting. Each crystal was relaxed beforehand in r²SCAN+rVV10 in VASP. The learned potential PET-MAD ranked its faces and endings, and with D3 chose the arrangement, and but for magnetic metals and some other magnets set the film's thinning and inner displacements and each slab's far face, which DFT holds as they are. r²SCAN+rVV10 in our DFT code (PAW, 480 eV, dipole correction) relaxed up to 6 Å on each side of the interface, and the same atoms of each slab alone, for up to three pairs of endings. The values are those of the pair with the highest work of separation less the cost of its two cuts, which is the potential's less what the bare slabs gain in DFT. Band edges are those of the unstrained bulk crystals in HSE06, plus any spin–orbit shift from r²SCAN in VASP, lined up by the atoms' potentials in each slab's middle, and followed to the interface along any field there.", "check_against_measurements": {"summary": "The valence offsets were compared with published measurements on 103 pairs, whatever face was measured, and the conduction offsets on 40, many of them derived from measured gaps. They were 0.91 and 0.93 eV off (root mean square). Half of the valence offsets were within 0.38 eV, but 19 missed by over 1 eV, and the worst by 3.9 eV. Sorted afterwards, those with a face that is said to be made neutral by a partly filled plane, or with a warning of a field, did no better than predicting no change, and those with a gap of over 6 eV were about 1.2 eV off. The work and the dipole are unchecked. About a fifth of the library was added after this comparison: most of its magnets, ordered alloys and semimetals, every crystal of over 24 atoms, and those with Pr, Nd or a noble gas.", "properties": {"valence offset": {"bar": "missed, with a mean error in a change of 0.92 eV, against a bar of 0.35 and 1.76 for predicting no change", "least_change_taken_as_resolved": "0.95 eV"}, "conduction offset": {"bar": "missed, with a mean error in a change of 0.70 eV, against a bar of 0.35 and 1.42 for predicting no change", "least_change_taken_as_resolved": "0.95 eV"}}}, "known_limit": "Where our DFT code holds a lanthanide's 4f shell in the core, it uses pslibrary's PAW files with an added f projector. That projector was set by agreement with VASP, so a repeat in VASP isn't wholly independent.", "warnings": ["The 4f electrons of Ho are held in the core, as for a trivalent atom, by pslibrary's PAW files with an added f projector that was set by agreement with VASP.", "Nothing tests how far the two crystals would react in time, or whether this interface could be grown. Other faces, endings or oxygen contents can give very different values."], "caution": "Some of these results are doubtful; see the notes after them.", "substrate": {"formula": "MgF2", "space_group": "P4_2/mnm", "lattice_lengths_A": [4.586, 4.586, 3.027], "face": "(110)", "cells_in_the_ending": 1, "outer_planes_before_relaxing": "F, Mg₂F₂ at 1.3 Å, F at 2.6 Å", "on_the_relaxed_bare_face": "each element's outermost atom lies at a depth of 0.0 Å for F and 1.1 Å for Mg", "hse06_gap_eV": 9.63, "r2scan_rvv10_gap_without_spin_orbit_coupling_eV": 8.14, "spin_orbit_coupling_included": false, "bare_ionisation_energy_eV": 11.39, "bare_electron_affinity_eV": 1.76}, "film": {"formula": "NaHoS2", "space_group": "R-3m", "lattice_lengths_A": [3.932, 3.932, 19.651], "face": "(0001)", "cells_in_the_ending": 2, "outer_planes_before_relaxing": "Na, S₂ at 1.8 Å", "on_the_relaxed_bare_face": "each element's outermost atom lies at a depth of 0.0 Å for Na, 1.4 Å for S and 2.9 Å for Ho", "note": "The lattice lengths are the unstrained crystal's, and the bare levels the strained film's.", "hse06_gap_eV": 3.11, "r2scan_rvv10_gap_without_spin_orbit_coupling_eV": 2.61, "spin_orbit_coupling_included": true, "bare_ionisation_energy_eV": 3.53, "bare_electron_affinity_eV": 0.42}, "fit": "6 cells of NaHoS₂(0001) on 4 of MgF₂(110), with [1-100] along [1-10], in 78.5 Å² and 216 atoms; the film is strained by +2.6% and −4.8% in the plane and +1.1% along its normal", "values": {"valence_offset_eV": 7.59, "conduction_offset_eV": 1.07, "work_of_separation_J_per_m2": 0.42, "shortest_distance_across_A": 2.15, "interface_dipole_eV": -0.27, "alignment": "staggered (type II), with the lower conduction edge in MgF₂ and the higher valence edge in NaHoS₂"}, "standard_errors": {}, "definitions": {"valence_offset_eV": "The film's valence edge less the substrate's.", "conduction_offset_eV": "The film's conduction edge less the substrate's.", "work_of_separation_J_per_m2": "The energy to part the interface into two relaxed slabs, with the film still strained.", "shortest_distance_across_A": "The shortest distance between an atom of the substrate and one of the film.", "interface_dipole_eV": "How far joining raises the film's levels against the substrate's, from where a common vacuum level puts them."}, "search": ["the learned potential PET-MAD, with D3's dispersion, relaxed 32 placings, and has a work of separation of 0.56 J/m² for this one", "MgF₂ ends, before relaxing and in one cell of its face, in F, Mg₂F₂ at 1.3 Å, F at 2.6 Å", "NaHoS₂(0001) is made neutral by a partly filled outer plane, and ends, before relaxing and in 2 cells of its face, in Na, S₂ at 1.8 Å", "the potential has no spin, and was given Y in place of Ho"], "other_endings": [], "bonding": "shortest distance across 2.15 Å (Na–F, the film's atom first); contacts within 1.17 times their covalent radii and 0.7 Å of both atoms' shortest: Na–F 5.1 per nm² at 2.15–2.43 Å", "structure": {"cell_A": [[0.0, 6.486, 0.0], [-12.107, 0.0, 0.0], [0.0, 0.0, 53.76]], "symbols": "F Mg Mg F F F F Mg Mg F F F F Mg Mg F F F F Mg Mg F F F F Mg Mg F F F F Mg Mg F F F F Mg Mg F F F F Mg Mg F F F F Mg Mg F F F F Mg Mg F F F F Mg Mg F F F F Mg Mg F F F F Mg Mg F F F F Mg Mg F F F F Mg Mg F F F F Mg Mg F F F F Mg Mg F F F F Mg Mg F F F F Mg Mg F F F F Mg Mg F F F F Mg Mg F F F F Mg Mg F F F F Mg Mg F F F F Mg Mg F F F Na S S Ho Ho S S Na Na S S Ho Ho S S Na Na S S Ho Ho S S Na Na S S Ho Ho S S Na Na S S Ho Ho S S Na Na S S Ho Ho S S Na Na S S Ho Ho S S Na Na S S Ho Ho S S Na Na S S Ho Ho S S Na", "substrate_atoms": 144, "positions_from_the_learned_potential_A": [[-9.08, 0.01, 6.9], [-9.08, 3.24, 8.31], [-7.57, 0.0, 8.05], [-7.56, 2.02, 8.1], [-7.56, 4.47, 8.09], [-9.08, 6.48, 9.46], [-9.08, 3.25, 10.22], [-9.08, 0.0, 11.43], [-7.57, 3.24, 11.51], [-7.57, 5.2, 11.47], [-7.57, 1.29, 11.47], [-9.08, 3.24, 12.76], [-9.08, 0.0, 13.45], [-9.08, 3.24, 14.73], [-7.57, 0.0, 14.73], [-7.57, 1.96, 14.73], [-7.57, 4.52, 14.73], [-9.08, 0.0, 16.01], [-9.08, 3.24, 16.69], [-9.08, 0.0, 17.97], [-7.57, 3.24, 17.97], [-7.57, 5.21, 17.97], [-7.57, 1.28, 17.97], [-9.08, 3.24, 19.25], [-9.08, 0.0, 19.93], [-9.08, 3.24, 21.21], [-7.57, 0.0, 21.16], [-7.56, 1.96, 21.25], [-7.57, 4.53, 21.25], [-9.07, 0.01, 22.5], [-9.07, 3.22, 23.21], [-9.08, 0.01, 24.4], [-7.59, 3.25, 24.57], [-7.57, 5.27, 24.68], [-7.57, 1.24, 24.67], [-9.12, 3.29, 25.77], [-6.06, 0.01, 6.9], [-6.05, 3.24, 8.31], [-4.54, 0.0, 8.05], [-4.54, 2.02, 8.1], [-4.54, 4.47, 8.09], [-6.06, 6.48, 9.46], [-6.05, 3.25, 10.22], [-6.05, 0.0, 11.43], [-4.54, 3.24, 11.51], [-4.54, 5.2, 11.47], [-4.54, 1.29, 11.47], [-6.05, 3.24, 12.76], [-6.05, 0.0, 13.45], [-6.05, 3.24, 14.73], [-4.54, 0.0, 14.73], [-4.54, 1.96, 14.73], [-4.54, 4.52, 14.73], [-6.05, 0.0, 16.01], [-6.05, 3.24, 16.69], [-6.05, 0.0, 17.97], [-4.54, 3.24, 17.97], [-4.54, 5.21, 17.97], [-4.54, 1.28, 17.97], [-6.05, 3.24, 19.25], [-6.05, 0.0, 19.93], [-6.06, 3.25, 21.22], [-4.54, 0.0, 21.17], [-4.54, 1.96, 21.27], [-4.54, 4.54, 21.25], [-6.06, 6.48, 22.5], [-6.07, 3.27, 23.21], [-6.06, 0.02, 24.4], [-4.54, 3.27, 24.54], [-4.54, 5.28, 24.68], [-4.54, 1.26, 24.55], [-6.06, 3.26, 25.73], [-3.03, 0.01, 6.9], [-3.02, 3.24, 8.31], [-1.52, 0.0, 8.05], [-1.51, 2.02, 8.1], [-1.51, 4.47, 8.09], [-3.03, 6.48, 9.46], [-3.03, 3.25, 10.22], [-3.03, 0.0, 11.43], [-1.51, 3.24, 11.51], [-1.51, 5.2, 11.47], [-1.51, 1.29, 11.47], [-3.03, 3.24, 12.76], [-3.03, 0.0, 13.45], [-3.03, 3.24, 14.73], [-1.51, 0.0, 14.73], [-1.51, 1.96, 14.73], [-1.51, 4.52, 14.73], [-3.03, 0.0, 16.01], [-3.03, 3.24, 16.69], [-3.03, 0.0, 17.97], [-1.51, 3.24, 17.97], [-1.51, 5.21, 17.97], [-1.51, 1.28, 17.97], [-3.03, 3.24, 19.25], [-3.03, 0.0, 19.93], [-3.03, 3.25, 21.22], [-1.51, 0.0, 21.16], [-1.52, 1.96, 21.25], [-1.51, 4.53, 21.25], [-3.02, 6.48, 22.5], [-3.01, 3.27, 23.22], [-3.03, 0.02, 24.4], [-1.49, 3.25, 24.57], [-1.51, 5.27, 24.67], [-1.51, 1.24, 24.67], [-3.03, 3.26, 25.72], [-0.0, 0.01, 6.9], [-12.1, 3.24, 8.31], [-10.6, 0.0, 8.05], [-10.59, 2.02, 8.1], [-10.59, 4.47, 8.09], [-0.0, 6.48, 9.46], [-0.0, 3.25, 10.22], [-12.11, 0.0, 11.43], [-10.59, 3.24, 11.51], [-10.59, 5.2, 11.47], [-10.59, 1.29, 11.47], [0.0, 3.24, 12.76], [0.0, 0.0, 13.45], [0.0, 3.24, 14.73], [-10.59, 0.0, 14.73], [-10.59, 1.96, 14.73], [-10.59, 4.52, 14.73], [0.0, 0.0, 16.01], [0.0, 3.24, 16.69], [0.0, 0.0, 17.97], [-10.59, 3.24, 17.97], [-10.59, 5.21, 17.97], [-10.59, 1.28, 17.97], [0.0, 3.24, 19.25], [0.0, 0.0, 19.93], [-0.0, 3.24, 21.21], [-10.59, 0.0, 21.17], [-10.59, 1.96, 21.26], [-10.59, 4.53, 21.27], [-0.01, 0.01, 22.5], [-0.01, 3.22, 23.21], [-0.0, 0.01, 24.4], [-10.59, 3.24, 24.51], [-10.59, 5.25, 24.56], [-10.59, 1.23, 24.66], [-12.06, 3.29, 25.76], [-2.56, 3.3, 46.86], [-2.56, 5.52, 45.44], [-0.54, 2.25, 45.48], [-2.57, 1.2, 43.92], [-0.55, 4.48, 43.91], [-2.56, 3.41, 42.38], [-0.55, 0.2, 42.37], [-0.54, 2.36, 40.59], [-2.56, 5.6, 40.59], [-0.54, 4.49, 38.8], [-2.56, 1.25, 38.8], [-0.54, 0.2, 37.28], [-2.56, 3.44, 37.28], [-0.54, 2.39, 35.75], [-2.56, 5.63, 35.75], [-2.56, 1.28, 33.97], [-0.54, 4.52, 33.97], [-2.56, 3.48, 32.22], [-0.54, 0.23, 32.24], [-2.55, 5.7, 30.68], [-0.53, 2.42, 30.65], [-2.55, 1.37, 29.15], [-0.53, 4.67, 29.13], [-2.54, 3.6, 27.77], [-6.6, 3.3, 46.86], [-6.6, 5.52, 45.44], [-4.58, 2.25, 45.48], [-6.6, 1.2, 43.92], [-4.58, 4.48, 43.91], [-6.6, 3.41, 42.38], [-4.58, 0.2, 42.37], [-4.58, 2.36, 40.59], [-6.6, 5.6, 40.59], [-4.58, 4.49, 38.8], [-6.6, 1.25, 38.8], [-4.58, 0.2, 37.28], [-6.6, 3.44, 37.28], [-4.58, 2.39, 35.75], [-6.6, 5.63, 35.75], [-6.6, 1.28, 33.97], [-4.58, 4.52, 33.97], [-6.6, 3.48, 32.22], [-4.58, 0.23, 32.24], [-6.6, 5.7, 30.68], [-4.58, 2.41, 30.65], [-6.6, 1.37, 29.15], [-4.58, 4.67, 29.15], [-6.61, 3.6, 27.76], [-10.64, 3.3, 46.86], [-10.63, 5.52, 45.44], [-8.62, 2.25, 45.48], [-10.64, 1.2, 43.92], [-8.62, 4.48, 43.91], [-10.63, 3.41, 42.38], [-8.62, 0.2, 42.37], [-8.61, 2.36, 40.59], [-10.63, 5.6, 40.59], [-8.61, 4.49, 38.8], [-10.63, 1.25, 38.8], [-8.61, 0.2, 37.28], [-10.63, 3.44, 37.28], [-8.62, 2.39, 35.75], [-10.63, 5.63, 35.75], [-10.63, 1.28, 33.97], [-8.61, 4.52, 33.97], [-10.63, 3.48, 32.22], [-8.62, 0.23, 32.24], [-10.63, 5.7, 30.66], [-8.62, 2.42, 30.65], [-10.63, 1.39, 29.14], [-8.62, 4.67, 29.13], [-10.62, 3.56, 27.59]], "relaxed_positions_A": [[-9.08, 0.01, 6.9], [-9.08, 3.24, 8.31], [-7.57, 0.0, 8.05], [-7.56, 2.02, 8.1], [-7.56, 4.47, 8.09], [-9.08, 6.48, 9.46], [-9.08, 3.25, 10.22], [-9.08, 0.0, 11.43], [-7.57, 3.24, 11.51], [-7.57, 5.2, 11.47], [-7.57, 1.29, 11.47], [-9.08, 3.24, 12.76], [-9.08, 0.0, 13.45], [-9.08, 3.24, 14.73], [-7.57, 0.0, 14.73], [-7.57, 1.96, 14.73], [-7.57, 4.52, 14.73], [-9.08, 0.0, 16.01], [-9.08, 3.24, 16.69], [-9.08, 0.0, 17.97], [-7.57, 3.24, 17.97], [-7.57, 5.21, 17.97], [-7.57, 1.28, 17.97], [-9.08, 3.24, 19.25], [-9.08, 0.0, 19.93], [-9.08, 3.25, 21.23], [-7.57, 0.01, 21.21], [-7.57, 1.97, 21.22], [-7.57, 4.54, 21.21], [-9.08, 0.01, 22.51], [-9.08, 3.27, 23.19], [-9.08, 0.03, 24.46], [-7.6, 3.28, 24.58], [-7.57, 5.29, 24.6], [-7.58, 1.28, 24.58], [-9.12, 3.28, 25.74], [-6.06, 0.01, 6.9], [-6.05, 3.24, 8.31], [-4.54, 0.0, 8.05], [-4.54, 2.02, 8.1], [-4.54, 4.47, 8.09], [-6.06, 6.48, 9.46], [-6.05, 3.25, 10.22], [-6.05, 0.0, 11.43], [-4.54, 3.24, 11.51], [-4.54, 5.2, 11.47], [-4.54, 1.29, 11.47], [-6.05, 3.24, 12.76], [-6.05, 0.0, 13.45], [-6.05, 3.24, 14.73], [-4.54, 0.0, 14.73], [-4.54, 1.96, 14.73], [-4.54, 4.52, 14.73], [-6.05, 0.0, 16.01], [-6.05, 3.24, 16.69], [-6.05, 0.0, 17.97], [-4.54, 3.24, 17.97], [-4.54, 5.21, 17.97], [-4.54, 1.28, 17.97], [-6.05, 3.24, 19.25], [-6.05, 0.0, 19.93], [-6.05, 3.25, 21.24], [-4.54, 0.01, 21.21], [-4.54, 1.97, 21.22], [-4.54, 4.54, 21.22], [-6.06, 6.5, 22.51], [-6.06, 3.27, 23.2], [-6.06, 0.04, 24.46], [-4.54, 3.28, 24.58], [-4.54, 5.29, 24.59], [-4.54, 1.28, 24.58], [-6.07, 3.3, 25.72], [-3.03, 0.01, 6.9], [-3.02, 3.24, 8.31], [-1.52, 0.0, 8.05], [-1.51, 2.02, 8.1], [-1.51, 4.47, 8.09], [-3.03, 6.48, 9.46], [-3.03, 3.25, 10.22], [-3.03, 0.0, 11.43], [-1.51, 3.24, 11.51], [-1.51, 5.2, 11.47], [-1.51, 1.29, 11.47], [-3.03, 3.24, 12.76], [-3.03, 0.0, 13.45], [-3.03, 3.24, 14.73], [-1.51, 0.0, 14.73], [-1.51, 1.96, 14.73], [-1.51, 4.52, 14.73], [-3.03, 0.0, 16.01], [-3.03, 3.24, 16.69], [-3.03, 0.0, 17.97], [-1.51, 3.24, 17.97], [-1.51, 5.21, 17.97], [-1.51, 1.28, 17.97], [-3.03, 3.24, 19.25], [-3.03, 0.0, 19.93], [-3.03, 3.25, 21.24], [-1.51, 0.01, 21.21], [-1.51, 1.97, 21.22], [-1.51, 4.54, 21.21], [-3.03, 6.5, 22.51], [-3.02, 3.27, 23.2], [-3.03, 0.04, 24.46], [-1.49, 3.28, 24.58], [-1.52, 5.28, 24.57], [-1.51, 1.27, 24.58], [-3.01, 3.3, 25.72], [-0.0, 0.01, 6.9], [-12.1, 3.24, 8.31], [-10.6, 0.0, 8.05], [-10.59, 2.02, 8.1], [-10.59, 4.47, 8.09], [-0.0, 6.48, 9.46], [-0.0, 3.25, 10.22], [-12.11, 0.0, 11.43], [-10.59, 3.24, 11.51], [-10.59, 5.2, 11.47], [-10.59, 1.29, 11.47], [0.0, 3.24, 12.76], [0.0, 0.0, 13.45], [0.0, 3.24, 14.73], [-10.59, 0.0, 14.73], [-10.59, 1.96, 14.73], [-10.59, 4.52, 14.73], [0.0, 0.0, 16.01], [0.0, 3.24, 16.69], [0.0, 0.0, 17.97], [-10.59, 3.24, 17.97], [-10.59, 5.21, 17.97], [-10.59, 1.28, 17.97], [0.0, 3.24, 19.25], [0.0, 0.0, 19.93], [-0.0, 3.25, 21.23], [-10.59, 0.01, 21.21], [-10.59, 1.97, 21.22], [-10.59, 4.53, 21.22], [-0.0, 0.01, 22.51], [-0.0, 3.27, 23.19], [-0.0, 0.03, 24.46], [-10.59, 3.27, 24.53], [-10.59, 5.28, 24.59], [-10.6, 1.27, 24.55], [-12.07, 3.29, 25.74], [-2.56, 3.25, 46.83], [-2.56, 5.46, 45.42], [-0.54, 2.2, 45.45], [-2.56, 1.14, 43.89], [-0.54, 4.42, 43.89], [-2.56, 3.36, 42.36], [-0.54, 0.14, 42.35], [-0.54, 2.3, 40.56], [-2.56, 5.55, 40.56], [-0.54, 4.44, 38.78], [-2.56, 1.19, 38.78], [-0.54, 0.14, 37.25], [-2.56, 3.39, 37.25], [-0.54, 2.34, 35.73], [-2.56, 5.58, 35.73], [-2.56, 1.22, 33.94], [-0.54, 4.47, 33.94], [-2.55, 3.4, 32.14], [-0.54, 0.18, 32.17], [-2.55, 5.64, 30.67], [-0.53, 2.35, 30.6], [-2.56, 1.29, 29.1], [-0.52, 4.61, 29.12], [-2.54, 3.55, 27.8], [-6.6, 3.25, 46.83], [-6.59, 5.46, 45.42], [-4.58, 2.2, 45.45], [-6.6, 1.14, 43.89], [-4.58, 4.42, 43.89], [-6.59, 3.36, 42.36], [-4.58, 0.14, 42.35], [-4.57, 2.3, 40.56], [-6.59, 5.55, 40.56], [-4.58, 4.44, 38.78], [-6.59, 1.19, 38.78], [-4.57, 0.14, 37.25], [-6.59, 3.39, 37.25], [-4.58, 2.34, 35.73], [-6.59, 5.58, 35.73], [-6.59, 1.22, 33.94], [-4.57, 4.47, 33.94], [-6.6, 3.4, 32.13], [-4.58, 0.17, 32.17], [-6.6, 5.64, 30.66], [-4.57, 2.35, 30.61], [-6.59, 1.29, 29.09], [-4.57, 4.62, 29.12], [-6.61, 3.55, 27.79], [-10.63, 3.25, 46.83], [-10.63, 5.46, 45.42], [-8.61, 2.2, 45.45], [-10.63, 1.14, 43.89], [-8.62, 4.42, 43.89], [-10.63, 3.36, 42.36], [-8.61, 0.14, 42.35], [-8.61, 2.3, 40.56], [-10.63, 5.55, 40.56], [-8.61, 4.44, 38.78], [-10.63, 1.19, 38.78], [-8.61, 0.14, 37.25], [-10.63, 3.39, 37.25], [-8.61, 2.34, 35.73], [-10.63, 5.58, 35.73], [-10.63, 1.22, 33.94], [-8.61, 4.47, 33.94], [-10.63, 3.41, 32.14], [-8.61, 0.18, 32.17], [-10.63, 5.64, 30.65], [-8.62, 2.35, 30.6], [-10.63, 1.3, 29.08], [-8.62, 4.62, 29.11], [-10.62, 3.52, 27.64]], "largest_force_eV_per_A": 0.066}, "notes_on_the_results": {"warnings": ["NaHoS₂'s bare levels, and so the dipole, are those of its partly filled plane, and may be far from a real surface's. So may the line-up, where the crystals hardly bond."]}, "run_times": ["structure search with the learned potential PET-MAD and D3 (216 atoms): 340 s on 16 vCPUs (AMD EPYC).", "r²SCAN+rVV10 potentials and edges of a bulk crystal in our DFT code, 2 runs (4 to 6 atoms): 3 to 4 s each on 16 vCPUs (AMD EPYC).", "HSE06 band edges of a bulk crystal in our DFT code (6 atoms): 5 s on 16 vCPUs (Intel Xeon).", "HSE06 band edges of a bulk crystal in our DFT code (4 atoms): 23 s on 16 vCPUs (Intel Xeon).", "r²SCAN+rVV10 relaxation of a slab in our DFT code, 3 runs (72 to 216 atoms): 104 to 2,897 s each on 16 vCPUs (Intel Xeon).", "r²SCAN+rVV10 single point of a slab in our DFT code, 3 runs (72 to 216 atoms): 63 to 232 s each on 16 vCPUs (Intel Xeon)."]}